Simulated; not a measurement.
{"material": "I4/mmm VNi₃(112) on P6₃/mmc BN(0001)", "family": "metals on semiconductors and insulators", "design": {"substrate": "BN", "film": "VNi3", "fit": 1}, "method": "One abrupt interface between two stoichiometric slabs in vacuum, at 0 K, with the film strained to the substrate. Indices are on the axes of each space group's standard setting. Each crystal was relaxed beforehand in r²SCAN+rVV10 in VASP. The learned potential PET-MAD ranked its faces and endings, and with D3 chose the arrangement, and but for magnetic metals and some other magnets set the film's thinning and inner displacements and each slab's far face, which DFT holds as they are. r²SCAN+rVV10 in our DFT code (PAW, 480 eV, dipole correction) relaxed up to 6 Å on each side of the interface, and the same atoms of each slab alone, for up to three pairs of endings. The values are those of the pair with the highest work of separation less the cost of its two cuts, which is the potential's less what the bare slabs gain in DFT. Band edges are those of the unstrained bulk crystals in HSE06, plus any spin–orbit shift from r²SCAN in VASP, lined up by the atoms' potentials in each slab's middle, and followed to the interface along any field there.", "check_against_measurements": {"summary": "The barriers were compared with published measurements on 249 pairs, whatever face was measured and with a pair's two barriers related by its measured gap, and were 0.45 eV off for electrons and 0.53 for holes (root mean square), with the largest misses on wide gaps. Their differences between two substrates under one metal beat predicting none, though for electrons only narrowly without the gaps of over 5 eV, but those between two metals on one substrate didn't: they were 0.44 eV off against 0.38, though 70% of those measured at 0.2 eV or more had the right sign. The works were compared with those of 62 pairs, mostly from liquid drops on ceramics or glass and then raised by 28% (the median by which the solid metals' calculated surface energies exceed their liquids' measured surface tensions), and were 0.76 J/m² too high on average, most of all on nitrides, SiC and diamond, and their differences were worse than predicting none (1.04 against 0.54 J/m²). The dipole is unchecked. Where two metals' barriers were calculated to differ by 0.65 eV or more, the measured difference was typically a third of that, so a ranking of metals is the calculation's, and may not hold in real contacts. The 25 electron barriers that were calculated at 0.6 eV or less, with 1.5 eV or more for holes, were 0.5 eV too low on average. About a fifth of the library was added after this comparison: most of its magnets, ordered alloys and semimetals, every crystal of over 24 atoms, and those with Pr, Nd or a noble gas. Eleven electron barriers with those metals, seven of them Cr's, were then 0.77 eV off, or 0.43 without Cr on BN, which was 2.2 eV too low. Three more were stopped unfinished.", "properties": {"electron barrier": {"bar": "missed, with an error in a change of substrate of 0.63 eV, against a bar of 0.40 and 1.31 for predicting no change", "least_change_taken_as_resolved": "0.65 eV"}, "hole barrier": {"bar": "missed, with an error in a change of substrate of 0.80 eV, against a bar of 0.40 and 1.71 for predicting no change", "least_change_taken_as_resolved": "0.8 eV"}}, "failed": {"a barrier's change between two metals on one substrate": "an error of 0.44 eV, against a bar of 0.40 and 0.38 for predicting no change", "work of separation": "an error in a change of 1.04 J/m², against a bar of 0.45 and 0.54 for predicting no change"}}, "known_limit": "Against measurements of liquid metals on crystals with a gap, this method's works of separation did worse than predicting no change. They are those of ideal, clean faces, and can be many times the measured ones, above all on diamond, SiC and nitrides.", "warnings": ["Nothing tests how far the two crystals would react in time, or whether this interface could be grown. Other faces, endings or oxygen contents can give very different values."], "substrate": {"formula": "BN", "space_group": "P6_3/mmc", "lattice_lengths_A": [2.502, 2.502, 6.471], "face": "(0001)", "cells_in_the_ending": 1, "outer_planes_before_relaxing": "BN, BN at 3.2 Å", "on_the_relaxed_bare_face": "each element's outermost atom lies at a depth of 0.0 Å for B and 0.0 Å for N", "hse06_gap_eV": 5.52, "r2scan_rvv10_gap_without_spin_orbit_coupling_eV": 4.72, "spin_orbit_coupling_included": false, "bare_ionisation_energy_eV": 6.58, "bare_electron_affinity_eV": 1.06}, "film": {"formula": "VNi3", "space_group": "I4/mmm", "lattice_lengths_A": [3.484, 3.484, 7.109], "face": "(112)", "cells_in_the_ending": 1, "outer_planes_before_relaxing": "VNi₃, VNi₃ at 2.0 Å", "on_the_relaxed_bare_face": "each element's outermost atom lies at a depth of 0.0 Å for Ni and 0.1 Å for V", "note": "The lattice lengths are the unstrained crystal's, and the bare levels the strained film's.", "bare_work_function_eV": 5.13}, "fit": "1 cell of VNi₃(112) on 4 of BN(0001), with [11-1] along [1-100], in 21.7 Å² and 72 atoms; the film is strained by +1.6% and +0.2% in the plane and −0.4% along its normal", "values": {"electron_barrier_eV": 2.33, "hole_barrier_eV": 3.19, "work_of_separation_J_per_m2": 1.09, "shortest_distance_across_A": 2.08, "interface_dipole_eV": 1.73}, "standard_errors": {}, "definitions": {"electron_barrier_eV": "The substrate's conduction edge less the Fermi level.", "hole_barrier_eV": "The Fermi level less the substrate's valence edge.", "work_of_separation_J_per_m2": "The energy to part the interface into two relaxed slabs, with the film still strained.", "shortest_distance_across_A": "The shortest distance between an atom of the substrate and one of the film.", "interface_dipole_eV": "How far joining raises the film's levels against the substrate's, from where a common vacuum level puts them."}, "search": ["the learned potential PET-MAD, with D3's dispersion, relaxed 32 placings, and has a work of separation of 1.18 J/m² for this one", "BN ends, before relaxing and in one cell of its face, in BN, BN at 3.2 Å", "VNi₃ ends, before relaxing and in one cell of its face, in VNi₃, VNi₃ at 2.0 Å"], "other_endings": [], "bonding": "shortest distance across 2.08 Å (Ni–N, the film's atom first); contacts within 1.17 times their covalent radii and 0.7 Å of both atoms' shortest: Ni–N 13.8 per nm² at 2.08–2.10 Å, V–N 4.6 per nm² at 2.17 Å, Ni–B 27.7 per nm² at 2.39–2.42 Å, V–B 13.8 per nm² at 2.56–2.58 Å", "structure": {"cell_A": [[0.0, 4.334, 0.0], [-5.005, 0.0, 0.0], [0.0, 0.0, 43.2]], "symbols": "B N B N B N B N B N B N B N B N B N B N B N B N B N B N B N B N B N B N B N B N B N B N B N B N V Ni Ni Ni V Ni Ni Ni V Ni Ni Ni V Ni Ni Ni V Ni Ni Ni V Ni Ni Ni", "substrate_atoms": 48, "positions_from_the_learned_potential_A": [[-2.49, 1.44, 7.31], [-1.23, 0.72, 7.31], [-1.26, 0.71, 10.63], [-2.51, 1.44, 10.63], [-2.5, 1.44, 14.0], [-1.25, 0.72, 14.0], [-1.25, 0.72, 17.23], [-2.5, 1.44, 17.23], [-2.5, 1.45, 20.57], [-1.25, 0.73, 20.58], [-1.26, 0.74, 23.94], [-2.51, 1.45, 23.76], [-3.74, 3.61, 7.31], [-2.49, 2.89, 7.31], [-2.51, 2.88, 10.63], [-3.76, 3.6, 10.63], [-3.75, 3.61, 14.0], [-2.5, 2.89, 14.0], [-2.5, 2.89, 17.23], [-3.75, 3.61, 17.23], [-3.75, 3.62, 20.58], [-2.5, 2.9, 20.57], [-2.52, 2.9, 23.95], [-3.76, 3.62, 23.72], [-4.99, 1.44, 7.31], [-3.74, 0.72, 7.31], [-3.76, 0.71, 10.63], [-0.01, 1.44, 10.63], [0.0, 1.44, 14.0], [-3.75, 0.72, 14.0], [-3.75, 0.72, 17.23], [0.0, 1.44, 17.23], [-5.0, 1.45, 20.58], [-3.75, 0.73, 20.57], [-3.76, 0.73, 23.86], [-0.01, 1.45, 23.76], [-1.23, 3.61, 7.31], [-4.99, 2.89, 7.31], [-0.01, 2.88, 10.63], [-1.26, 3.6, 10.63], [-1.25, 3.61, 14.0], [0.0, 2.89, 14.0], [0.0, 2.89, 17.23], [-1.25, 3.61, 17.23], [-1.25, 3.62, 20.58], [-5.0, 2.9, 20.57], [-5.0, 2.9, 23.95], [-1.26, 3.62, 23.87], [-3.76, 0.95, 35.8], [-1.26, 0.93, 35.89], [-0.03, 3.09, 35.87], [-2.49, 3.09, 35.87], [-1.26, 2.34, 33.94], [-3.76, 2.36, 33.91], [-2.52, 0.19, 33.88], [-0.0, 0.19, 33.88], [-3.76, 3.77, 31.87], [-1.26, 3.77, 31.88], [-0.01, 1.6, 31.89], [-2.51, 1.61, 31.89], [-1.26, 0.82, 29.92], [-3.76, 0.84, 29.89], [-2.51, 2.99, 29.87], [-0.01, 2.99, 29.87], [-3.76, 2.26, 27.86], [-1.26, 2.21, 27.85], [-5.0, 0.08, 27.88], [-2.52, 0.08, 27.88], [-1.26, 3.63, 26.03], [-3.76, 3.61, 25.83], [-2.51, 1.46, 25.85], [-0.01, 1.46, 25.85]], "relaxed_positions_A": [[-2.49, 1.44, 7.31], [-1.23, 0.72, 7.31], [-1.26, 0.71, 10.63], [-2.51, 1.44, 10.63], [-2.5, 1.44, 14.0], [-1.25, 0.72, 14.0], [-1.25, 0.72, 17.23], [-2.5, 1.44, 17.23], [-2.5, 1.46, 20.57], [-1.25, 0.73, 20.57], [-1.26, 0.76, 23.87], [-2.51, 1.47, 23.74], [-3.74, 3.61, 7.31], [-2.49, 2.89, 7.31], [-2.51, 2.88, 10.63], [-3.76, 3.6, 10.63], [-3.75, 3.61, 14.0], [-2.5, 2.89, 14.0], [-2.5, 2.89, 17.23], [-3.75, 3.61, 17.23], [-3.75, 3.62, 20.57], [-2.5, 2.9, 20.56], [-2.52, 2.91, 23.89], [-3.76, 3.64, 23.71], [-4.99, 1.44, 7.31], [-3.74, 0.72, 7.31], [-3.76, 0.71, 10.63], [-0.01, 1.44, 10.63], [0.0, 1.44, 14.0], [-3.75, 0.72, 14.0], [-3.75, 0.72, 17.23], [0.0, 1.44, 17.23], [-5.0, 1.46, 20.57], [-3.75, 0.73, 20.57], [-3.76, 0.74, 23.83], [-0.01, 1.47, 23.74], [-1.23, 3.61, 7.31], [-4.99, 2.89, 7.31], [-0.01, 2.88, 10.63], [-1.26, 3.6, 10.63], [-1.25, 3.61, 14.0], [0.0, 2.89, 14.0], [0.0, 2.89, 17.23], [-1.25, 3.61, 17.23], [-1.25, 3.62, 20.56], [-5.0, 2.9, 20.56], [-5.0, 2.91, 23.89], [-1.26, 3.64, 23.83], [-3.76, 0.92, 35.78], [-1.26, 0.9, 35.88], [-0.02, 3.06, 35.85], [-2.49, 3.06, 35.85], [-1.26, 2.31, 33.92], [-3.76, 2.33, 33.89], [-2.52, 0.16, 33.86], [0.0, 0.16, 33.86], [-3.76, 3.74, 31.85], [-1.26, 3.74, 31.87], [-0.01, 1.57, 31.87], [-2.51, 1.57, 31.87], [-1.26, 0.8, 29.9], [-3.76, 0.82, 29.87], [-2.51, 2.97, 29.85], [-0.01, 2.97, 29.85], [-3.76, 2.24, 27.83], [-1.26, 2.19, 27.82], [-5.01, 0.05, 27.86], [-2.51, 0.05, 27.86], [-1.26, 3.65, 26.0], [-3.76, 3.61, 25.81], [-2.5, 1.47, 25.82], [-0.02, 1.47, 25.82]], "largest_force_eV_per_A": 0.04}, "run_times": ["structure search with the learned potential PET-MAD and D3 (72 atoms): 182 s on 16 vCPUs (AMD EPYC).", "r²SCAN+rVV10 potentials and edges of a bulk crystal in our DFT code (4 atoms): 3 s on 16 vCPUs (AMD EPYC).", "HSE06 band edges of a bulk crystal in our DFT code (4 atoms): 4 s on 16 vCPUs (AMD EPYC).", "r²SCAN+rVV10 relaxation of a slab in our DFT code, 3 runs (24 to 72 atoms): 21 to 137 s each on 16 vCPUs (AMD EPYC).", "r²SCAN+rVV10 single point of a slab in our DFT code, 3 runs (24 to 72 atoms): 28 to 73 s each on 16 vCPUs (AMD EPYC, Intel Xeon)."]}